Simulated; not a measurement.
{"formula": "MgCu2In2", "space_group": "P-3m1", "property": "Bader charges", "method": {"name": "r²SCAN, with Bader's analysis of the density", "program": "our DFT code", "known_error": "In our tests on over 100 crystals, our DFT code's and VASP's mean charges of an element differed by 0.01 e in the median, and by about 0.3 e at most, in perchlorates, where our DFT code's match a calculation with all the electrons."}, "notes": ["A Bader charge is not an oxidation state: in a salt it's usually smaller, and in an alloy it also counts how the atoms share the space.", "Our own script averages the atoms' charges, and gives any maximum of the density on a bond between two like atoms of a non-metal or metalloid to those atoms.", "Electrons between the atoms, as in an electride, count as an atom's unless the density has a maximum there."], "caution": "The crystal's structure or ground state is in some doubt; see the notes after the results.", "values": {"mean_charges_e": {"Mg": 1.56, "Cu": -0.76, "In": -0.02}, "mean_basin_volumes_Å3": {"Mg": 6.5, "Cu": 18.8, "In": 23.6}}, "structure": {"cell": {"a": 4.49, "c": 5.225}, "sites": [["Mg", "1a", 0, 0, 0], ["Cu", "2d", "1/3", "2/3", 0.142], ["In", "2d", "1/3", "2/3", 0.648]], "relaxed_in": "r²SCAN", "starting_structure": "a guess, made by putting other elements into another crystal's structure, and relaxing or resizing it with learned potentials"}, "ground_state": {"method": "r²SCAN", "program": "our DFT code", "energy_above_hull_meV_per_atom": 0, "magnetic_order": "none"}, "notes_on_the_results": {"notes": ["The remaining notes are on the crystal's structure and ground state.", "Learned potentials relaxed some other structures of this formula and put them higher, and DFT didn't calculate them, so one may still be lower."]}, "run_times": {"this_property": ["Our DFT code, r²SCAN single point with Bader charges (5 atoms, 1,152 k-points): 13 s on 4 vCPUs (AMD EPYC)."]}}